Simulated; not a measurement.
{"material": "P6₃22 CaTa₄O₁₁(10-12) on Fm-3m GeTe(110)", "family": "junctions of semiconductors and insulators", "design": {"substrate": "GeTe Fm-3m", "film": "CaTa4O11", "fit": 1}, "method": "One abrupt interface between two stoichiometric slabs in vacuum, at 0 K, with the film strained to the substrate. Indices are on the axes of each space group's standard setting. Each crystal was relaxed beforehand in r²SCAN+rVV10 in VASP. The learned potential PET-MAD ranked its faces and endings, and with D3 chose the arrangement, and but for magnetic metals and some other magnets set the film's thinning and inner displacements and each slab's far face, which DFT holds as they are. r²SCAN+rVV10 in our DFT code (PAW, 480 eV, dipole correction) relaxed up to 6 Å on each side of the interface, and the same atoms of each slab alone, for up to three pairs of endings. The values are those of the pair with the highest work of separation less the cost of its two cuts, which is the potential's less what the bare slabs gain in DFT. That pair's bare film is then compared, by its shape, with a table, made once beforehand, of the substrates that this library's calculations relaxed for the same cut of its face. Here the most like of them lies clearly above the lowest in a cell that tiles this one, of those with no more paired anions. So the film is also started from that lowest slab, strained to fit, and relaxed and run in the same way as the search's. It ends 0.21 J/m² lower, so the work of separation, the film's bare levels and the dipole are that film's. The field that carries the film's band edges to the interface in the joined cell is still fitted with the search's own film. Band edges are those of the unstrained bulk crystals in HSE06, plus any spin–orbit shift, lined up by the atoms' potentials in each slab's middle, and followed to the interface along any field there. The spin–orbit shifts of GeTe are HSE06's own, on that build. They're how far the whole zone's edges move, against the mean potential, when the coupling is turned on. The spin–orbit shifts of CaTa₄O₁₁ are from r²SCAN in VASP.", "check_against_measurements": {"summary": "The valence offsets were compared with published measurements on 103 pairs, whatever face was measured, and the conduction offsets on 40, many of them derived from measured gaps. They were 0.91 and 0.93 eV off (root mean square). Half of the valence offsets were within 0.38 eV, but 19 missed by over 1 eV, and the worst by 3.9 eV. Sorted afterwards, those with a face that is said to be made neutral by a partly filled plane, or with a warning of a field, did no better than predicting no change, and those with a gap of over 6 eV were about 1.2 eV off. The work and the dipole are unchecked. About a fifth of the library was added after this comparison: most of its magnets, ordered alloys and semimetals, every crystal of over 24 atoms, and those with Pr, Nd or a noble gas.", "properties": {"valence offset": {"bar": "missed, with a mean error in a change of 0.92 eV, against a bar of 0.35 and 1.76 for predicting no change", "least_change_taken_as_resolved": "0.95 eV"}, "conduction offset": {"bar": "missed, with a mean error in a change of 0.70 eV, against a bar of 0.35 and 1.42 for predicting no change", "least_change_taken_as_resolved": "0.95 eV"}}}, "known_limit": "Our DFT code often warns that a k-mesh, which is shifted off Γ, lacks the crystal's symmetry. For 107 bulk crystals with that warning, the HSE06 gaps were within 0.1 eV of VASP's. Its effect on the slabs is untested.", "warnings": ["Only those faces of CaTa₄O₁₁ that have small cells were tried, so it may have one of lower energy.", "Nothing tests how far the two crystals would react in time, or whether this interface could be grown. Other faces, endings or oxygen contents can give very different values."], "caution": "Some of these results are doubtful; see the notes after them.", "substrate": {"formula": "GeTe", "space_group": "Fm-3m", "lattice_lengths_A": [5.945, 5.945, 5.945], "face": "(110)", "cells_in_the_ending": 1, "outer_planes_before_relaxing": "GeTe, GeTe at 2.1 Å", "on_the_relaxed_bare_face": "each element's outermost atom lies at a depth of 0.0 Å for Te and 0.3 Å for Ge", "hse06_gap_eV": 0.26, "r2scan_rvv10_gap_without_spin_orbit_coupling_eV": 0.12, "spin_orbit_coupling_included": true, "bare_ionisation_energy_eV": 4.55, "bare_electron_affinity_eV": 4.29}, "film": {"formula": "CaTa4O11", "space_group": "P6_322", "lattice_lengths_A": [6.202, 6.202, 12.276], "face": "(10-12)", "cells_in_the_ending": 1, "outer_planes_before_relaxing": "Ta₂O₂, O₆ at 0.6 Å, CaTaO at 1.0 Å, Ta₂O₃ at 1.6 Å", "on_the_relaxed_bare_face": "each element's outermost atom lies at a depth of 0.0 Å for O, 1.0 Å for Ta and 1.2 Å for Ca", "note": "The lattice lengths are the unstrained crystal's, and the bare levels the strained film's.", "hse06_gap_eV": 4.95, "r2scan_rvv10_gap_without_spin_orbit_coupling_eV": 4.12, "spin_orbit_coupling_included": true, "bare_ionisation_energy_eV": 8.13, "bare_electron_affinity_eV": 3.18}, "fit": "1 cell of CaTa₄O₁₁(10-12) on 4 of GeTe(110), with [1-210] along [001], in 100.0 Å² and 248 atoms; the film is strained by +3.1% and −4.2% in the plane and +0.8% along its normal", "values": {"valence_offset_eV": -4.12, "conduction_offset_eV": 0.56, "work_of_separation_J_per_m2": 0.83, "shortest_distance_across_A": 1.86, "interface_dipole_eV": -0.55, "alignment": "straddling (type I), with the lower conduction edge in GeTe and the higher valence edge in GeTe"}, "standard_errors": {}, "definitions": {"valence_offset_eV": "The film's valence edge less the substrate's.", "conduction_offset_eV": "The film's conduction edge less the substrate's.", "work_of_separation_J_per_m2": "The energy to part the interface into two relaxed slabs, with the film still strained.", "shortest_distance_across_A": "The shortest distance between an atom of the substrate and one of the film.", "interface_dipole_eV": "How far joining raises the film's levels against the substrate's, from where a common vacuum level puts them."}, "search": ["the learned potential PET-MAD, with D3's dispersion, relaxed 32 placings, and has a work of separation of 1.07 J/m² for this one, against its own bare slabs", "GeTe ends, before relaxing and in one cell of its face, in GeTe, GeTe at 2.1 Å", "CaTa₄O₁₁ ends, before relaxing and in one cell of its face, in Ta₂O₂, O₆ at 0.6 Å, CaTaO at 1.0 Å, Ta₂O₃ at 1.6 Å", "CaTa₄O₁₁ is chiral, and the search may have laid it in either hand"], "other_endings": [], "bonding": "shortest distance across 1.86 Å (O–Ge, the film's atom first); contacts within 1.17 times their covalent radii and 0.7 Å of both atoms' shortest: O–Ge 5.0 per nm² at 1.86–2.00 Å, Ta–Te 5.0 per nm² at 2.86–3.04 Å, Ca–Te 1.0 per nm² at 3.41 Å", "structure": {"cell_A": [[0.0, 5.945, 0.0], [-16.814, 0.0, 0.0], [0.0, 0.0, 56.0]], "symbols": "Ge Te Ge Te Ge Te Ge Te Ge Te Ge Te Ge Te Ge Te Ge Te Ge Te Ge Te Ge Te Ge Te Ge Te Ge Te Ge Te Ge Te Ge Te Ge Te Ge Te Ge Te Ge Te Ge Te Ge Te Ge Te Ge Te Ge Te Ge Te Ge Te Ge Te Ge Te Ge Te Ge Te Ge Te Ge Te Ge Te Ge Te Ge Te Ge Te Ge Te Ge Te Ge Te Ge Te Ge Te O O Ta Ta O O O O O O Ca Ta O O Ta Ta O O O O Ca Ta O O O O O O Ta Ta O O O O Ta Ta O O O O O O Ca Ta O O Ta Ta O O O O Ca Ta O O O O O O Ta Ta O O O O Ta Ta O O O O O O Ca Ta O O Ta Ta O O O O Ca Ta O O O O O O Ta Ta O O O O Ta Ta O O O O O O Ca Ta O O Ta Ta O O O O Ca Ta O O O O O O Ta Ta O O O O Ta Ta O O O O O O Ca Ta O O Ta Ta O O O O Ca Ta O O O O O O Ta Ta O O", "substrate_atoms": 88, "positions_from_the_learned_potential_A": [[-12.61, 0.17, 6.84], [-12.61, 2.89, 6.55], [-10.51, 3.04, 8.44], [-10.51, 5.88, 8.68], [-12.61, 0.19, 10.96], [-12.61, 2.92, 10.88], [-10.51, 2.97, 12.91], [-10.51, 0.0, 12.91], [-12.61, 0.0, 15.02], [-12.61, 2.97, 15.02], [-10.51, 2.97, 17.12], [-10.51, 0.0, 17.12], [-12.61, 0.0, 19.22], [-12.61, 2.97, 19.22], [-10.51, 2.97, 21.32], [-10.51, 0.0, 21.32], [-12.64, 5.84, 23.3], [-12.58, 3.06, 23.46], [-10.51, 2.98, 25.46], [-10.44, 5.69, 25.9], [-13.45, 0.58, 28.63], [-12.78, 3.27, 27.86], [-8.4, 0.17, 6.84], [-8.4, 2.89, 6.55], [-6.3, 3.04, 8.44], [-6.3, 5.88, 8.68], [-8.41, 0.19, 10.96], [-8.41, 2.92, 10.88], [-6.31, 2.97, 12.91], [-6.31, 0.0, 12.91], [-8.41, 0.0, 15.02], [-8.41, 2.97, 15.02], [-6.31, 2.97, 17.12], [-6.31, 0.0, 17.12], [-8.41, 0.0, 19.22], [-8.41, 2.97, 19.22], [-6.31, 2.97, 21.32], [-6.31, 0.0, 21.32], [-8.44, 5.8, 23.83], [-8.4, 2.89, 23.56], [-6.42, 2.6, 25.66], [-6.24, 5.81, 25.5], [-8.46, 5.35, 27.95], [-8.19, 2.57, 27.77], [-4.2, 0.17, 6.84], [-4.2, 2.89, 6.55], [-2.1, 3.04, 8.44], [-2.1, 5.88, 8.68], [-4.2, 0.19, 10.96], [-4.2, 2.92, 10.88], [-2.1, 2.97, 12.91], [-2.1, 0.0, 12.91], [-4.2, 0.0, 15.02], [-4.2, 2.97, 15.02], [-2.1, 2.97, 17.12], [-2.1, 0.0, 17.12], [-4.2, 0.0, 19.22], [-4.2, 2.97, 19.22], [-2.1, 2.97, 21.32], [-2.1, 0.0, 21.32], [-4.38, 5.79, 23.42], [-4.15, 3.0, 23.35], [-2.08, 2.91, 25.4], [-2.13, 0.15, 25.52], [-4.92, 5.2, 28.68], [-4.06, 2.49, 28.13], [-16.81, 0.17, 6.84], [-16.81, 2.89, 6.55], [-14.71, 3.04, 8.44], [-14.71, 5.88, 8.68], [-16.81, 0.19, 10.96], [-0.0, 2.92, 10.88], [-14.71, 2.97, 12.91], [-14.71, 0.0, 12.91], [0.0, 0.0, 15.02], [0.0, 2.97, 15.02], [-14.71, 2.97, 17.12], [-14.71, 0.0, 17.12], [0.0, 0.0, 19.22], [0.0, 2.97, 19.22], [-14.71, 2.97, 21.32], [-14.71, 0.0, 21.32], [-0.05, 0.02, 23.55], [-0.04, 3.11, 23.46], [-14.8, 3.09, 25.75], [-14.8, 0.23, 25.51], [-0.08, 0.05, 27.33], [-0.03, 3.28, 27.65], [-14.88, 1.74, 49.45], [-4.18, 4.87, 48.96], [-15.34, 3.31, 48.64], [-7.05, 2.42, 48.59], [-9.59, 5.85, 48.77], [-6.77, 4.06, 49.36], [-12.33, 0.95, 48.6], [-1.01, 0.39, 48.54], [-6.39, 0.71, 48.9], [-14.72, 5.07, 48.94], [-2.2, 4.46, 48.03], [-10.52, 1.25, 48.04], [-8.85, 2.47, 48.07], [-0.25, 3.14, 47.96], [-14.06, 0.59, 47.77], [-5.56, 5.13, 47.88], [-14.2, 2.83, 47.31], [-5.83, 2.99, 47.33], [-11.23, 3.08, 47.28], [-2.58, 2.37, 47.0], [-9.28, 4.46, 46.8], [-0.89, 1.3, 46.99], [-13.28, 5.05, 46.72], [-4.8, 0.74, 46.75], [-10.41, 0.5, 46.35], [-15.73, 0.81, 46.74], [-4.14, 4.38, 46.44], [-1.88, 5.78, 46.18], [-4.29, 2.41, 46.05], [-12.67, 3.35, 46.06], [-6.97, 4.97, 46.14], [-13.04, 1.37, 46.01], [-11.32, 4.45, 45.1], [-0.69, 1.99, 44.96], [-11.73, 0.42, 44.82], [-3.31, 5.39, 44.89], [-5.71, 2.83, 44.71], [-3.53, 1.4, 44.54], [-8.73, 3.83, 44.53], [-13.87, 3.4, 44.45], [-2.86, 3.65, 44.38], [-11.26, 2.2, 44.44], [-15.32, 1.46, 44.21], [-6.78, 4.42, 44.27], [-5.03, 5.37, 43.99], [-13.19, 0.04, 43.71], [-10.34, 3.65, 43.47], [-1.94, 2.18, 43.47], [-10.36, 5.85, 43.46], [-1.93, 5.93, 43.47], [-7.5, 0.01, 43.2], [-15.67, 5.35, 42.95], [-5.52, 1.43, 42.77], [-13.92, 4.41, 42.76], [-9.47, 2.17, 42.47], [-1.06, 3.67, 42.49], [-6.83, 3.42, 42.44], [-12.02, 3.83, 42.43], [-0.38, 1.43, 42.4], [-15.02, 2.84, 42.18], [-0.61, 5.45, 42.0], [-9.02, 0.38, 42.01], [-3.22, 2.01, 41.98], [-9.46, 4.4, 41.81], [-7.59, 1.43, 41.04], [-13.81, 4.97, 40.87], [-8.03, 3.35, 40.85], [-16.43, 2.47, 40.86], [-2.03, 5.81, 40.68], [-16.66, 4.4, 40.46], [-5.03, 0.87, 40.44], [-10.19, 0.46, 40.41], [-16.0, 0.69, 40.37], [-7.55, 5.13, 40.4], [-11.53, 4.4, 40.09], [-3.12, 1.42, 40.09], [-1.38, 2.39, 39.92], [-9.55, 3.01, 39.64], [-6.7, 0.68, 39.39], [-15.11, 5.15, 39.39], [-6.71, 2.87, 39.38], [-15.1, 2.96, 39.4], [-3.85, 2.98, 39.13], [-12.03, 2.38, 38.87], [-1.87, 4.4, 38.7], [-10.27, 1.43, 38.69], [-5.82, 5.14, 38.4], [-14.23, 0.7, 38.42], [-3.19, 0.45, 38.37], [-8.38, 0.86, 38.36], [-13.55, 4.4, 38.33], [-11.37, 5.82, 38.11], [-13.78, 2.48, 37.93], [-5.38, 3.35, 37.93], [-16.38, 4.98, 37.91], [-5.81, 1.43, 37.74], [-3.95, 4.4, 36.97], [-10.16, 2.0, 36.8], [-4.38, 0.38, 36.78], [-12.78, 5.45, 36.79], [-15.2, 2.84, 36.61], [-13.02, 1.42, 36.38], [-1.38, 3.84, 36.36], [-6.55, 3.43, 36.34], [-12.36, 3.66, 36.3], [-3.9, 2.15, 36.32], [-7.88, 1.43, 36.02], [-16.29, 4.4, 36.02], [-14.55, 5.37, 35.85], [-5.9, 0.04, 35.56], [-3.05, 3.65, 35.32], [-11.47, 2.18, 35.32], [-3.07, 5.85, 35.31], [-11.45, 5.93, 35.33], [-0.21, 0.01, 35.06], [-8.35, 5.36, 34.8], [-14.99, 1.43, 34.64], [-6.58, 4.4, 34.63], [-2.17, 2.17, 34.34], [-10.57, 3.67, 34.37], [-16.35, 3.4, 34.29], [-4.71, 3.83, 34.26], [-9.89, 1.43, 34.22], [-7.69, 2.85, 34.03], [-10.08, 5.42, 33.92], [-1.7, 0.4, 33.93], [-12.74, 2.01, 33.82], [-2.11, 4.41, 33.64], [-0.29, 1.39, 32.83], [-6.47, 4.98, 32.71], [-0.67, 3.35, 32.68], [-9.06, 2.45, 32.7], [-11.52, 5.81, 32.57], [-9.3, 4.41, 32.31], [-14.47, 0.84, 32.24], [-2.88, 0.47, 32.32], [-8.57, 0.73, 32.16], [-0.11, 5.05, 32.14], [-4.14, 4.4, 32.02], [-12.53, 1.38, 31.97], [-10.84, 2.38, 31.77], [-2.19, 3.02, 31.45], [-16.1, 0.63, 31.16], [-7.71, 5.15, 31.18], [-16.17, 2.76, 31.18], [-7.72, 3.02, 31.21], [-13.28, 3.14, 31.09], [-4.73, 2.23, 31.21], [-11.17, 4.46, 30.67], [-2.81, 1.33, 30.64], [-15.35, 5.06, 30.15], [-6.9, 0.69, 30.21], [-12.49, 0.45, 30.24], [-1.05, 0.85, 30.21], [-6.09, 4.39, 30.05], [-3.75, 5.67, 30.02], [-6.2, 2.4, 30.09], [-14.76, 3.32, 29.96], [-9.09, 5.08, 29.74], [-14.99, 1.39, 29.55]], "relaxed_positions_A": [[-12.61, 0.17, 6.84], [-12.61, 2.89, 6.55], [-10.51, 3.04, 8.44], [-10.51, 5.88, 8.68], [-12.61, 0.19, 10.96], [-12.61, 2.92, 10.88], [-10.51, 2.97, 12.91], [-10.51, 0.0, 12.91], [-12.61, 0.0, 15.02], [-12.61, 2.97, 15.02], [-10.51, 2.97, 17.12], [-10.51, 0.0, 17.12], [-12.61, 0.0, 19.22], [-12.61, 2.97, 19.22], [-10.51, 2.97, 21.32], [-10.51, 0.0, 21.32], [-12.65, 5.91, 23.26], [-12.56, 2.97, 23.46], [-10.52, 2.98, 25.41], [-10.45, 5.72, 25.85], [-13.46, 0.6, 28.61], [-12.74, 3.24, 27.87], [-8.4, 0.17, 6.84], [-8.4, 2.89, 6.55], [-6.3, 3.04, 8.44], [-6.3, 5.88, 8.68], [-8.41, 0.19, 10.96], [-8.41, 2.92, 10.88], [-6.31, 2.97, 12.91], [-6.31, 0.0, 12.91], [-8.41, 0.0, 15.02], [-8.41, 2.97, 15.02], [-6.31, 2.97, 17.12], [-6.31, 0.0, 17.12], [-8.41, 0.0, 19.22], [-8.41, 2.97, 19.22], [-6.31, 2.97, 21.32], [-6.31, 0.0, 21.32], [-8.43, 5.77, 23.78], [-8.4, 2.86, 23.56], [-6.43, 2.57, 25.62], [-6.24, 5.76, 25.46], [-8.44, 5.35, 27.85], [-8.18, 2.55, 27.77], [-4.2, 0.17, 6.84], [-4.2, 2.89, 6.55], [-2.1, 3.04, 8.44], [-2.1, 5.88, 8.68], [-4.2, 0.19, 10.96], [-4.2, 2.92, 10.88], [-2.1, 2.97, 12.91], [-2.1, 0.0, 12.91], [-4.2, 0.0, 15.02], [-4.2, 2.97, 15.02], [-2.1, 2.97, 17.12], [-2.1, 0.0, 17.12], [-4.2, 0.0, 19.22], [-4.2, 2.97, 19.22], [-2.1, 2.97, 21.32], [-2.1, 0.0, 21.32], [-4.36, 5.78, 23.36], [-4.16, 2.94, 23.38], [-2.08, 2.86, 25.31], [-2.12, 0.07, 25.55], [-4.93, 5.19, 28.66], [-4.04, 2.52, 28.12], [-16.81, 0.17, 6.84], [-16.81, 2.89, 6.55], [-14.71, 3.04, 8.44], [-14.71, 5.88, 8.68], [-16.81, 0.19, 10.96], [-0.0, 2.92, 10.88], [-14.71, 2.97, 12.91], [-14.71, 0.0, 12.91], [0.0, 0.0, 15.02], [0.0, 2.97, 15.02], [-14.71, 2.97, 17.12], [-14.71, 0.0, 17.12], [0.0, 0.0, 19.22], [0.0, 2.97, 19.22], [-14.71, 2.97, 21.32], [-14.71, 0.0, 21.32], [-0.05, 0.01, 23.52], [0.0, 3.04, 23.46], [-14.79, 3.24, 25.71], [-14.76, 0.17, 25.45], [-0.03, 0.1, 27.28], [0.02, 3.3, 27.67], [-14.9, 1.74, 49.45], [-4.2, 4.87, 48.96], [-15.36, 3.31, 48.64], [-7.07, 2.43, 48.58], [-9.61, 5.85, 48.76], [-6.79, 4.06, 49.36], [-12.35, 0.95, 48.6], [-1.03, 0.4, 48.53], [-6.41, 0.71, 48.9], [-14.74, 5.07, 48.94], [-2.22, 4.47, 48.03], [-10.54, 1.25, 48.03], [-8.87, 2.47, 48.07], [-0.26, 3.14, 47.96], [-14.08, 0.59, 47.77], [-5.58, 5.14, 47.87], [-14.22, 2.83, 47.3], [-5.85, 2.99, 47.32], [-11.25, 3.08, 47.27], [-2.6, 2.37, 47.0], [-9.29, 4.46, 46.8], [-0.9, 1.3, 46.99], [-13.3, 5.05, 46.72], [-4.82, 0.74, 46.75], [-10.42, 0.5, 46.35], [-15.74, 0.81, 46.74], [-4.16, 4.38, 46.43], [-1.9, 5.78, 46.18], [-4.31, 2.41, 46.05], [-12.69, 3.35, 46.05], [-6.99, 4.97, 46.14], [-13.05, 1.37, 46.01], [-11.34, 4.46, 45.1], [-0.7, 1.99, 44.95], [-11.75, 0.43, 44.82], [-3.32, 5.39, 44.89], [-5.73, 2.83, 44.71], [-3.55, 1.4, 44.54], [-8.75, 3.84, 44.53], [-13.88, 3.4, 44.45], [-2.88, 3.65, 44.38], [-11.28, 2.21, 44.44], [-15.34, 1.47, 44.21], [-6.8, 4.42, 44.27], [-5.05, 5.37, 43.99], [-13.21, 0.04, 43.71], [-10.36, 3.65, 43.46], [-1.96, 2.18, 43.46], [-10.38, 5.85, 43.45], [-1.95, 5.93, 43.47], [-7.52, 0.01, 43.2], [-15.69, 5.35, 42.94], [-5.53, 1.43, 42.77], [-13.94, 4.41, 42.76], [-9.49, 2.17, 42.47], [-1.08, 3.67, 42.49], [-6.85, 3.42, 42.44], [-12.04, 3.84, 42.43], [-0.4, 1.43, 42.4], [-15.04, 2.85, 42.18], [-0.63, 5.45, 42.0], [-9.04, 0.38, 42.0], [-3.23, 2.01, 41.98], [-9.48, 4.4, 41.81], [-7.61, 1.43, 41.04], [-13.83, 4.97, 40.87], [-8.05, 3.35, 40.85], [-16.45, 2.48, 40.86], [-2.05, 5.82, 40.68], [-16.68, 4.4, 40.45], [-5.04, 0.87, 40.43], [-10.21, 0.46, 40.41], [-16.02, 0.69, 40.37], [-7.56, 5.13, 40.39], [-11.55, 4.41, 40.09], [-3.14, 1.43, 40.09], [-1.4, 2.4, 39.92], [-9.57, 3.02, 39.63], [-6.71, 0.68, 39.39], [-15.13, 5.16, 39.39], [-6.73, 2.88, 39.38], [-15.11, 2.96, 39.4], [-3.87, 2.99, 39.13], [-12.04, 2.38, 38.87], [-1.89, 4.4, 38.69], [-10.29, 1.44, 38.69], [-5.84, 5.14, 38.39], [-14.25, 0.7, 38.42], [-3.2, 0.45, 38.37], [-8.4, 0.86, 38.35], [-13.57, 4.41, 38.33], [-11.39, 5.82, 38.1], [-13.8, 2.48, 37.93], [-5.4, 3.35, 37.93], [-16.4, 4.98, 37.9], [-5.83, 1.43, 37.73], [-3.96, 4.4, 36.97], [-10.18, 2.0, 36.8], [-4.4, 0.38, 36.78], [-12.8, 5.45, 36.79], [-15.21, 2.84, 36.61], [-13.04, 1.43, 36.38], [-1.4, 3.85, 36.36], [-6.56, 3.43, 36.34], [-12.38, 3.66, 36.3], [-3.92, 2.16, 36.32], [-7.9, 1.43, 36.02], [-16.3, 4.4, 36.01], [-14.57, 5.37, 35.85], [-5.92, 0.04, 35.56], [-3.07, 3.65, 35.32], [-11.48, 2.18, 35.32], [-3.08, 5.85, 35.31], [-11.47, 5.93, 35.33], [-0.22, 0.01, 35.05], [-8.36, 5.36, 34.79], [-15.02, 1.43, 34.59], [-6.61, 4.41, 34.58], [-2.19, 2.16, 34.35], [-10.57, 3.68, 34.4], [-16.36, 3.41, 34.3], [-4.72, 3.84, 34.28], [-9.91, 1.43, 34.23], [-7.7, 2.83, 34.02], [-10.11, 5.42, 33.89], [-1.72, 0.41, 33.91], [-12.73, 2.0, 33.83], [-2.12, 4.41, 33.66], [-0.28, 1.39, 32.84], [-6.49, 4.97, 32.71], [-0.67, 3.35, 32.66], [-9.08, 2.44, 32.69], [-11.52, 5.81, 32.57], [-9.31, 4.41, 32.31], [-14.48, 0.83, 32.25], [-2.89, 0.48, 32.31], [-8.6, 0.71, 32.16], [-0.13, 5.07, 32.15], [-4.15, 4.41, 32.02], [-12.58, 1.4, 31.94], [-10.84, 2.39, 31.78], [-2.18, 3.02, 31.45], [-16.11, 0.65, 31.15], [-7.75, 5.14, 31.13], [-16.16, 2.77, 31.19], [-7.74, 3.02, 31.2], [-13.3, 3.11, 31.09], [-4.72, 2.23, 31.19], [-11.19, 4.46, 30.66], [-2.84, 1.34, 30.6], [-15.35, 5.07, 30.18], [-6.89, 0.69, 30.24], [-12.49, 0.46, 30.24], [-1.06, 0.87, 30.21], [-6.11, 4.39, 30.05], [-3.74, 5.67, 30.01], [-6.21, 2.4, 30.08], [-14.77, 3.34, 29.89], [-9.08, 5.08, 29.73], [-15.0, 1.39, 29.57]], "largest_force_eV_per_A": 0.056}, "notes_on_the_results": {"warnings": ["Spin–orbit coupling may close or invert GeTe's gap, so its edges may be out by a few tenths of an eV.", "In the slab of CaTa₄O₁₁, the elements' potentials have shifted from the bulk's by amounts that differ by 0.25 eV, and their mean places its edges.", "The joined cell has rearranged, moving an atom of Ge in GeTe by 1.5 Å, and another search could end elsewhere.", "Alone, the slab of CaTa₄O₁₁ has rearranged, moving an atom of O by 1.9 Å. Its bare levels are that slab's, and the work is measured against it.", "The joined cell is the search's own, and wasn't started again from the lower bare film, so it may not be the lowest. A lower one would have a higher work, and could have another line-up and dipole.", "The comparison with measurements had each search's own bare slabs and joined cell, so it doesn't test a work that is found this way.", "The comparison with measurements had no search of the whole zone, and took every spin–orbit shift from r²SCAN, so it doesn't test how the edges of GeTe are found here."]}, "run_times": ["structure search with the learned potential PET-MAD and D3 (248 atoms): 613 s on 16 vCPUs (AMD EPYC).", "r²SCAN+rVV10 potentials and edges of a bulk crystal in our DFT code, 2 runs (2 to 32 atoms): 3 to 14 s each on 16 vCPUs (AMD EPYC).", "HSE06 band edges of a bulk crystal in our DFT code (2 atoms): 5 s on 16 vCPUs (AMD EPYC).", "HSE06 band edges of a bulk crystal in our DFT code (32 atoms): 20 s on 60 vCPUs (AMD EPYC).", "r²SCAN+rVV10 relaxation of a slab in our DFT code (248 atoms): 1,499 s on 60 vCPUs (Intel Xeon).", "r²SCAN+rVV10 single point of a slab in our DFT code (248 atoms): 412 s on 60 vCPUs (AMD EPYC).", "r²SCAN+rVV10 relaxation of a slab in our DFT code, 2 runs (88 to 160 atoms): 163 to 249 s each on 16 vCPUs (AMD EPYC, Intel Xeon).", "r²SCAN+rVV10 single point of a slab in our DFT code, 2 runs (88 to 160 atoms): 111 to 137 s each on 16 vCPUs (AMD EPYC, Intel Xeon).", "r²SCAN+rVV10 relaxation of the film that starts from the table's slab in our DFT code (160 atoms): 353 s on 16 vCPUs (Intel Xeon).", "r²SCAN+rVV10 single point of the film that starts from the table's slab in our DFT code (160 atoms): 424 s on 16 vCPUs (Intel Xeon).", "HSE06 band edges of GeTe, at listed points and over the zone, in our DFT code (2 atoms): 10 s on 16 vCPUs (AMD EPYC).", "HSE06 band edges of GeTe over the zone, without and with spin–orbit coupling, each started from r²SCAN, in our DFT code (2 atoms): 27 s on 16 vCPUs (Intel Xeon).", "HSE06 band edges of CaTa₄O₁₁, at listed points and over the zone, in our DFT code (32 atoms): 94 s on 16 vCPUs (AMD EPYC)."]}